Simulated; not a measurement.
{"series": "Adsorption of Br2 on hydroxylated crystalline oxides", "what_changes": "the oxide", "about": "These values are gathered from the members' own records, and the series may have further members that aren't given here. A pair of members is compared in the methods that have both. The methods disagree on it if two put it in opposite orders, each by more than any stated margin, and it's otherwise too close to tell if one is within that margin. Signs are counted likewise. A percentage is null where the mean size is within the margin. Agreement between methods doesn't show that they're right.", "quantities": [{"quantity": "adsorption energy, in eV", "methods_and_checks": ["Plane-wave PAW DFT, with one adsorbate in a periodic slab's cell. A learned potential proposed the poses, r²SCAN+rVV10 relaxed the best, and the other functionals took its lowest structure, which they relaxed again on metals and left as it was elsewhere, so another form may be lower in them. Each value is for the lowest structure found in which the adsorbate stays whole, counted from the clean slab and the free adsorbate, and is negative for binding. A member that reacted in every start, or in effect in its lowest structure, is missing. Reactions weren't searched for and no barrier was calculated, so a member with no remark on a lower product may be only metastable too. Members can also differ in their cell, as each one's coverage shows, and unlike surfaces in their slab's thickness and in how fully they're ended."], "members": [{"member": "hydroxylated α-Al₂O₃(0001), with 15.3 bridging OH per nm²", "note": "0.7 per nm²; Br partly bonded to the surface's O at 2.35 Å, hydrogen-bonded; its class is unchecked against measurements", "r²SCAN+rVV10": -0.78, "rev-vdW-DF2": -0.75, "RPBE-D3": -0.76, "HSE06-D3": -0.74, "ωB97M-V": -0.53}, {"member": "hydroxylated anatase TiO₂(001), with 4.7 terminal OH per nm²", "note": "0.8 per nm²; Br partly bonded to the surface's O at 2.51 Å, hydrogen-bonded; its class is unchecked against measurements", "r²SCAN+rVV10": -0.44, "rev-vdW-DF2": -0.38, "RPBE-D3": -0.36, "HSE06-D3": -0.43, "ωB97M-V": -0.28}, {"member": "hydroxylated monoclinic ZrO₂(-111), with 4.5 bridging OH per nm²", "note": "0.8 per nm²; Br bonded to the surface's Zr at 3.09 Å, hydrogen-bonded, with 1 Zr–O bond of the slab opened; its class is unchecked against measurements", "r²SCAN+rVV10": -1.14, "rev-vdW-DF2": -1.01, "RPBE-D3": -0.89, "HSE06-D3": -1.18, "ωB97M-V": -0.8}, {"member": "hydroxylated monoclinic HfO₂(-111), with 2.3 terminal OH and 2.3 bridging OH per nm²", "note": "0.8 per nm²; Br bonded to the surface's Hf at 3.20 Å, hydrogen-bonded; its class is unchecked against measurements", "r²SCAN+rVV10": -0.93, "rev-vdW-DF2": -0.83, "RPBE-D3": -0.77, "HSE06-D3": -0.92, "ωB97M-V": -0.71}], "agreement": {"margin": 0.05, "all methods": {"on_each_member's_sign": {"agree": 4, "disagree": 0}, "on_each_pair's_order": {"agree": 5, "disagree": 0, "too_close_to_tell": 1}}, "rev-vdW-DF2 against r²SCAN+rVV10": {"on_each_member's_sign": {"agree": 4, "disagree": 0}, "on_each_pair's_order": {"agree": 6, "disagree": 0}, "mean_difference": 0.08, "mean_absolute_difference_as_percent_of_the_mean_size": 9.7, "mean_absolute_difference_in_changes_between_members_as_percent_of_their_mean_size": 15.1}, "RPBE-D3 against r²SCAN+rVV10": {"on_each_member's_sign": {"agree": 4, "disagree": 0}, "on_each_pair's_order": {"agree": 5, "disagree": 0, "too_close_to_tell": 1}, "mean_difference": 0.128, "mean_absolute_difference_as_percent_of_the_mean_size": 15.5, "mean_absolute_difference_in_changes_between_members_as_percent_of_their_mean_size": 34.2}, "HSE06-D3 against r²SCAN+rVV10": {"on_each_member's_sign": {"agree": 4, "disagree": 0}, "on_each_pair's_order": {"agree": 6, "disagree": 0}, "mean_difference": 0.005, "mean_absolute_difference_as_percent_of_the_mean_size": 3.0, "mean_absolute_difference_in_changes_between_members_as_percent_of_their_mean_size": 10.7}, "ωB97M-V against r²SCAN+rVV10": {"on_each_member's_sign": {"agree": 4, "disagree": 0}, "on_each_pair's_order": {"agree": 6, "disagree": 0}, "mean_difference": 0.242, "mean_absolute_difference_as_percent_of_the_mean_size": 29.5, "mean_absolute_difference_in_changes_between_members_as_percent_of_their_mean_size": 25.3}}}]}